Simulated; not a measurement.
{"formula": "TmH2Cl", "space_group": "R-3m", "property": "orbital make-up of the electronic states", "method": {"name": "r²SCAN+rVV10, with Löwdin's projections of the states", "program": "our DFT code", "known_error": "In our tests on 61 crystals, our DFT code and VASP agreed within 0.05 eV on a centre and 1 point on a share nine times in ten, but another choice of orbitals often changes a share by 10 to 60% of itself, and typically moves a centre by 0.1 eV, or by 0.3 for an early metal's d and 0.7 for a metal's p."}, "notes": ["Our DFT code projects the states on free atoms' orbitals, made orthogonal by Löwdin's method, and our own script averages over energy, so counts and shares are approximate.", "A shell's centre is the mean energy of the middle 80% of its filled states, over all its element's atoms, and its marks are the means around their 10% and 90% points. Its count includes its share of the bonds, so a formally empty shell has one too.", "Energies are from the valence-band top, and states are counted down to −12 eV, or −17 for Tm 5d and Cl 3p. A shell may have gaps between its marks, so its centre is a mean and needn't be a level. Weight in a distant band can pull a mark far out, and the centre too.", "The shares of the highest filled and the lowest empty state are means over any states that are degenerate with them. Those within 0.3 eV can differ, since a flatter band nearby can outweigh that state.", "The rest of the states lies in shells that aren't named, such as most elements' outer s, or in no orbital, as between the atoms. Most metals' empty p shells aren't projected on, so their neighbours' counts and shares take in part of that weight.", "The d shell of Tm is wide enough to take in part of the neighbours' states, so its weight in the filled states can be too high.", "The remaining notes are on the crystal's structure and ground state.", "Tm is calculated as trivalent, with its 4f electrons held in the core, so their moment and levels are left out. Its PAW file is pslibrary's, regenerated with an added f projector that was set by agreement with VASP.", "Tm's empty 4f level may really lie below the conduction band, and narrow the gap.", "The gap in r²SCAN+rVV10 is usually too narrow, unless a real 4f level lies inside it."], "structure": {"cell": {"a": 3.604, "c": 28.926}, "sites": [["Tm", "6c", 0, 0, 0.1124], ["H", "6c", 0, 0, 0.1867], ["H", "6c", 0, 0, 0.4531], ["Cl", "6c", 0, 0, 0.2814]], "relaxed_in": "r²SCAN+rVV10", "starting_structure": "a guess, made by putting other elements into another crystal's structure, and relaxing or resizing it with learned potentials"}, "values": {"filled_shells": {"Tm 5d": {"electrons_per_atom": 2.0, "centre_eV": null, "lower_mark_eV": null, "upper_mark_eV": -2.9}, "H 1s": {"electrons_per_atom": 1.2, "centre_eV": -4.45, "lower_mark_eV": -7.0, "upper_mark_eV": -2.6}, "Cl 3p": {"electrons_per_atom": 5.3, "centre_eV": -4.55, "lower_mark_eV": -5.9, "upper_mark_eV": -3.6}}, "shares_within_0.3_eV_of_the_valence_band_top_percent": {"H 1s": 81, "Tm 5d": 11, "Cl 3p": 1, "the rest": 6}, "shares_within_0.3_eV_of_the_conduction_band_bottom_percent": {"Tm 5d": 84, "Cl 3p": 10, "H 1s": 1, "the rest": 6}, "shares_of_the_highest_filled_state_percent": {"H 1s": 88, "Tm 5d": 4, "the rest": 8}, "shares_of_the_lowest_empty_state_percent": {"Tm 5d": 87, "Cl 3p": 7, "the rest": 5}}, "ground_state": {"method": "r²SCAN+rVV10", "program": "our DFT code", "energy_above_hull_meV_per_atom": 0, "magnetic_order_without_4f_moments": "none"}, "notes_on_the_results": {"notes": ["Part of Tm 5d lies far down, among the s bands, which pull its lower mark down to −9.4 eV, and can pull its centre too, which comes out at −4.54 eV, so neither is given as a value."]}, "run_times": {"this_property": ["Our DFT code, r²SCAN+rVV10 single point with density of states (8 atoms, 8×8×8 k-mesh, 18×18×18 k-mesh for the density of states): 51 s on 16 vCPUs (Intel Xeon)."]}}